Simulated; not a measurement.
{"property": "segregation of a dopant, solute or vacancy to a planar fault", "host": "ZrN", "host_structure": "rock-salt", "fault": "coherent twin boundary through the cations on (1 1 1)", "guest": "Ga on a site of Zr", "series": ["Guests on sites of Zr at the coherent twin boundary through the cations on (1 1 1) in rock-salt ZrN"], "definition": "A segregation energy is that of the cell with the guest at a site, less that with it at the reference, 8.0 Å from the fault's middle. A negative one means that the fault binds the guest. The crystal is mirrored across the boundary.", "method": "r²SCAN, with plane waves and PAW, in a fixed periodic cell of 252 sites, in which the faults lie 19 Å apart and the guest 9.7 Å from its images. The learned potential PET-MAD, which knows no charge, relaxed 12 starts, with the guest or its neighbours pushed off each site. r²SCAN relaxed every atom, from each ideal site, keeping each start's symmetry. The plane waves faded out smoothly about a cutoff of 510 eV, with Gaussian smearing of 0.2 eV, and energies are taken to zero width. It was relaxed on 3×3×1 k-points, and its energy is on 8×8×2. The DFT code's search for lower electronic states ran on each final structure, on the coarser mesh, and included magnetic ones. PBEsol and RPBE repeated the main sites as single points on r²SCAN's structures, at 480 and 480 eV. The structures were scaled by 0.993 for PBEsol and 1.007 for RPBE, which brings the pure host to that functional's own volume. There is no spin–orbit coupling, and no vibration or temperature. Neighbours are listed out to 2.80 Å, or to 1.22 times the nearest one's distance if that is more. The guest was also pushed 0.3 Å and relaxed again, at the twin's own site along the normal and both ways in the plane, and at the farthest site along the normal.", "known_errors": "These segregation energies haven't been checked against measurements. Wider or longer cells, or denser k-meshes, moved the energies of ten substitutional solutes in nonmagnetic elemental metals by 0.005 eV (5%) on average, and at most by 0.02. Larger cells weren't tried in compounds. A search with three times the starts and no symmetry changed one of 13 cases drawn at random, none of them an interstitial, by over 0.01 eV. That was Ni in TiN, by 0.06, which can leave its site in several directions. A metal's expansion is an estimate, corrected by the finer mesh's stress and a guessed stiffness, and can differ by 0.05 Å from its relaxed structure's.", "segregation_energy_on_the_site_nearest_the_fault's_middle_eV": {"r2SCAN": 0.942, "PBEsol": 0.899, "RPBE": 0.607}, "agreement": "The methods agree on the sign. They span 0.335, or 41% of their mean size.", "lowest_site_near_the_fault": {"height_ang": -2.68, "segregation_energy_eV": {"r2SCAN": -0.094, "PBEsol": -0.076, "RPBE": -0.065}}, "sites": [{"height_ang": 0.0, "segregation_energy_eV": {"r2SCAN": 0.942, "PBEsol": 0.899, "RPBE": 0.607}, "r2SCAN": {"without_the_guest": {"neighbours_ang": "6 N at 2.339", "bader_charge_e": 1.74}, "neighbours_ang": "6 N at 2.457", "move_off_the_site_ang": 0.0, "bader_charge_e": 0.57, "segregation_on_the_coarser_mesh_eV": 0.923}}, {"height_ang": -2.68, "segregation_energy_eV": {"r2SCAN": -0.094, "PBEsol": -0.076, "RPBE": -0.065}, "r2SCAN": {"without_the_guest": {"neighbours_ang": "3 N at 2.266, 3 N at 2.285", "bader_charge_e": 2.06}, "neighbours_ang": "3 N at 2.141, 3 N at 2.255", "move_off_the_site_ang": 0.04, "bader_charge_e": 1.61, "segregation_on_the_coarser_mesh_eV": -0.08}}, {"height_ang": -5.34, "segregation_energy_eV": {"r2SCAN": -0.002}, "r2SCAN": {"without_the_guest": {"neighbours_ang": "3 N at 2.289, 3 N at 2.311", "bader_charge_e": 1.95}, "neighbours_ang": "3 N at 2.184, 3 N at 2.230", "move_off_the_site_ang": 0.01, "bader_charge_e": 1.57, "segregation_on_the_coarser_mesh_eV": -0.045}}, {"height_ang": -7.97, "role": "the reference", "stands_at_eV": 0.0, "r2SCAN": {"without_the_guest": {"neighbours_ang": "3 N at 2.286, 3 N at 2.297", "bader_charge_e": 1.98}, "neighbours_ang": "6 N at 2.201", "move_off_the_site_ang": 0.02, "bader_charge_e": 1.58}}], "change_in_the_fault's_energy_for_each_percent_of_those_sites_mJ_per_m2": {"about": "It's an estimate for dilute guests spread at random, with no segregation. One part sums the energies on the 3 atomic planes of Zr nearest the fault, and is uncertain by about 0.3, from the reference alone. The other is from the fault's own stress, as each per cent changes the lattice by −0.044%, taken as alike along all axes.", "r2SCAN": 10.9, "its_parts": {"from_the_sites": 13.3, "from_the_lattice": -2.4}}, "relaxation_volume_at_the_reference_from_the_cell's_pressure_r2SCAN_ang3": -3.2, "clean_fault_r2SCAN": {"energy_mJ_per_m2": 43.8, "expansion_along_the_normal_ang": 0.08, "volume_for_each_site_ang3": 12.1}, "perfect_crystal_r2SCAN": {"space_group": "Fm-3m (225)", "unstrained_cell_to_which_the_indices_refer": {"a_ang": 4.586, "b_ang": 4.586, "c_ang": 4.586, "alpha": 90.0, "beta": 90.0, "gamma": 90.0}, "bulk_modulus_at_fixed_shape_and_sites_GPa": 262}, "structures_r2SCAN": {"about": "The atoms are those nearest the guest, in Å from it, with z along the fault's normal.", "cell_ang": [[9.729, 0.0, 0.0], [-4.864, 8.425, 0.0], [0.0, 0.0, 37.212]], "at_a_height_of_0.0_ang": ["Ga 0.000 0.000 0.000", "N -1.699 -0.981 -1.479", "N -1.699 -0.981 1.479", "N 0.000 1.962 -1.479", "N 0.000 1.962 1.479", "N 1.699 -0.981 -1.479", "N 1.699 -0.981 1.479", "Zr 1.597 2.806 0.000", "Zr -1.631 -2.786 0.000", "Zr 3.229 -0.020 0.000", "Zr 1.631 -2.786 0.000", "Zr -3.229 -0.020 0.000", "Zr -1.597 2.806 0.000", "Zr 1.611 0.930 -2.662", "Zr 1.611 0.930 2.662", "Zr 0.000 -1.860 -2.662", "Zr 0.000 -1.860 2.662", "Zr -1.611 0.930 -2.662", "Zr -1.611 0.930 2.662", "N 3.236 1.869 -1.400", "N 3.236 1.869 1.400", "N 0.000 -3.737 -1.400", "N 0.000 -3.737 1.400", "N -3.236 1.869 -1.400", "N -3.236 1.869 1.400", "N 0.000 0.000 -3.993", "N 0.000 0.000 3.993"], "at_the_reference": ["Ga 0.000 0.000 0.000", "N 1.553 0.897 1.275", "N 0.000 -1.793 1.275", "N -1.553 0.897 1.275", "N -1.563 -0.903 -1.263", "N 0.000 1.805 -1.263", "N 1.563 -0.903 -1.263", "Zr 1.621 0.936 -2.634", "Zr 0.000 -1.871 -2.634", "Zr -1.621 0.936 -2.634", "Zr -1.614 -0.932 2.648", "Zr 0.000 1.863 2.648", "Zr 1.614 -0.932 2.648", "Zr 1.624 2.814 0.024", "Zr -1.625 -2.813 0.024", "Zr 3.249 -0.001 0.024", "Zr 1.625 -2.813 0.024", "Zr -3.249 -0.001 0.024", "Zr -1.624 2.814 0.024", "N 0.000 0.000 -3.934", "N 3.236 1.868 -1.304", "N 0.000 -3.737 -1.304", "N -3.236 1.868 -1.304", "N 3.237 -1.869 1.328", "N 0.000 3.738 1.328", "N -3.237 -1.869 1.328", "N 0.000 0.000 3.991"]}, "run_times": ["r²SCAN relaxation of the perfect crystal, in the DFT code (2 atoms): 22 s on 8 vCPUs (AMD EPYC).", "a search of a boundary's structures on the learned potential PET-MAD (28 atoms): 44 s on 16 vCPUs (Intel Xeon).", "r²SCAN relaxation of a fault, with single points of it and of the perfect crystal, in the DFT code (28 atoms): 509 s on 16 vCPUs (AMD EPYC).", "a search of a guest's sites and forms on the learned potential PET-MAD (252 atoms): 86 s on 16 vCPUs (AMD EPYC).", "r²SCAN runs of the wide cell without a guest, in the DFT code, 2 runs (252 atoms): 281 to 936 s each on 16 vCPUs (AMD EPYC, Intel Xeon).", "r²SCAN relaxation and single point of a guest at one site, in the DFT code, 8 runs (252 atoms): 1,104 to 3,601 s each on 32 vCPUs (AMD EPYC, Intel Xeon).", "PBEsol search for the perfect crystal's volume, in the DFT code (2 atoms): 23 s on 8 vCPUs (Intel Xeon).", "PBEsol single points on r²SCAN's structures, in the DFT code, 2 runs (252 atoms): 46 s each on one H100.", "PBEsol single points on r²SCAN's structures, in the DFT code (252 atoms): 814 s on 16 vCPUs (AMD EPYC).", "RPBE search for the perfect crystal's volume, in the DFT code (2 atoms): 23 s on 8 vCPUs (Intel Xeon).", "RPBE single points on r²SCAN's structures, in the DFT code, 3 runs (252 atoms): 1,293 to 2,875 s each on 16 vCPUs (AMD EPYC 9755, Intel Xeon 6975P-C, Intel Xeon Platinum 8488C)."]}